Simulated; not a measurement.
{"reaction": "Si(CH3)2(N(CH3)2)2 + Si(OH)3(Si(OH)3) → Si(CH3)2(N(CH3)2)(Si(OH)3) + Si(OH)3(N(CH3)2)", "site": "Si(OH)3(Si(OH)3) stands for an oxygen vacancy, which is an Si–Si bond. The surface is silica.", "what": "Exchange. It breaks Si–N and Si–Si, and makes Si–Si and Si–N.", "about": "In area-selective deposition, unwanted growth often starts at a few sites or flaws of the surface that should stay bare. This is one first reaction at such a site, of a precursor, a fragment of one, an inhibitor, a co-reactant or a by-product. The second reactant is a small molecule that stands for one site of a surface, and its other groups only cap the bonds that would go on into the solid. It's free in the gas, so it lacks the solid's stiffness, crowding and neighbouring sites, and a cap that bends round and binds can set a value or a trend. Each molecule is taken as a monomer, though some dimerise, as many of Al's do. The entropies and rates are those of two free molecules, so they don't give a chance of sticking to a surface. The reaction was listed by rule, so the same pair may react faster in another way, and its molecules may never have been made. A complex may be held by a cap, and needn't be the lowest. Formulas show which atoms were joined at the start, and no multiple bonds.", "method": {"program": "PySCF 2.15.1, in Gaussian basis sets with density fitting. Elements beyond Kr have scalar-relativistic core potentials, and lighter ones no relativity.", "search": "The learned potential OrbMol-v2 searched each molecule's shapes, conformers and spins. It sought the path from random guesses with the bonds half made, and by drawing the free molecules together, and followed each saddle down on both sides. Isomers of one complex are taken to interconvert freely.", "structures": "The lowest few forms of each molecule and the lowest path's saddles were relaxed in ωB97X-D3(BJ), in def2-TZVP with def2-SVP on C and H. So were that path's intermediates, and the reactants' complex and the deepest one where the potential binds them by over 34 kJ/mol, in one whole spin. That functional also gave the harmonic vibrations (by finite differences), the dipoles, the Mayer bond orders and the Hirshfeld charges, whose free atoms are spherical, spin-restricted Hartree–Fock ones.", "energies": "Single points on those structures in def2-TZVPD, with no counterpoise correction. ωB97M-V is the main method, and each molecule has the spin that is lowest in it. Open shells are unrestricted, and so is a singlet saddle, pair's complex or molecule with a partly filled d shell, where ωB97X-D3(BJ) finds that lower. Those states were tested for stability only in that functional, from which the others start. The d⁰ molecules of Cr, Ru and Os were tested too, unless a doubt says otherwise, but are taken as open shells only where all four functionals prefer that by 8 kJ/mol or more, since exact exchange favours it. Other singlet molecules are restricted and untested. r²SCAN has no exact exchange, and usually puts barriers too low. Spin–orbit coupling is left out, but for the levels of free O, OH and halogen atoms, which are from separate first-order PBE0 runs in our DFT code.", "thermal_terms": "Ideal gases at 1 bar, of rigid rotors with unscaled harmonic vibrations, each in one conformer. The entropy of modes under about 100 cm⁻¹ is damped by Grimme's formula. All the methods share these terms."}, "known_errors": ["Against measurements on small molecules, ωB97M-V missed three of our five marks. Its reaction enthalpies are off by 7 kJ/mol on average (8%) in 27 cases with no transition metal, which passed, and by 20 (24%) in 14 with one, which missed. Its 16 rates of abstraction are off threefold on average, which passed. Its 12 other rates are off twentyfold, and their changes between like cases by 106%, which missed. The worst are its only two of transition metals: Ti(NMe2)4 with NH3 is ten million times too slow, for no known reason, and Fe(CO)4 with H2, which changes spin, 20,000 times too fast. Its 20 activation energies are off by 7 kJ/mol (42%), which missed. In that order CCSD(T), which lacks that Ti case, is off by 6%, 16%, elevenfold, eightfold and 21%. Four more cases have no calculated rate. Nearly all the rates are of silanes and germanes, and none is of Mo, W, Ru, Rh or Ir, nor of an exchange between centres, a silylation, an addition to an oxo or a transfer of O.", "In 47 random cases with a rate, most of them small, a separate search from other random starts gave one over ten times higher in 1 (2%), by 300,000 times, and over ten times lower in 2.", "DFT refines only the potential's lowest saddle for a stage, unless that fails. ", "No site's model was checked against a measurement on a surface. So a small difference between two sites may be chance."], "molecules": {"Si(CH3)2(N(CH3)2)2": {"spin": "singlet", "reacting_bonds": ["Si–N 1.73 Å, order 1.09"], "charges_e": ["Si +0.43"], "dipole_D": 0.1, "symmetry_number": 2}, "Si(OH)3(Si(OH)3)": {"spin": "singlet", "reacting_bonds": ["Si–Si 2.32 Å, order 0.88"], "charges_e": ["Si +0.42"], "dipole_D": 0.12, "symmetry_number": 2}, "Si(CH3)2(N(CH3)2)(Si(OH)3)": {"spin": "singlet", "reacting_bonds": ["Si–Si 2.33 Å, order 0.89"], "charges_e": ["Si +0.31"], "dipole_D": 1.67, "symmetry_number": 1}, "Si(OH)3(N(CH3)2)": {"spin": "singlet", "reacting_bonds": ["Si–N 1.70 Å, order 1.18"], "charges_e": ["Si +0.54"], "dipole_D": 0.92, "symmetry_number": 1}}, "reaction_enthalpy_at_298_K_kJ_mol": {"ωB97M-V": -6.7, "PW6B95-D3(BJ)": -7.1, "PBE0-D3(BJ)": -7.7, "r²SCAN-D4": -7.0, "range": "1.0 kJ/mol, of values near zero", "signs": "agree"}, "of_which_zero_point_kJ_mol": 1.1, "reaction_entropy_at_298_K_J_mol_K": 10.8, "ωB97M-V_reaction_free_energy_at_1_bar_kJ_mol": {"100 °C": -10.9, "200 °C": -12.1, "300 °C": -13.3, "400 °C": -14.6}, "paths": [{"whole_spin": "singlet", "tries": 272, "path": "The lowest found, which DFT didn't confirm whole, so it has no rate. A lower one may exist.", "stages": [{"no_saddle_in_DFT": "The potential has one between the reactants' complex and the products' complex. DFT converged no saddle from it.", "electronic_energy_of_the_potentials_saddle_over_the_free_reactants_kJ_mol": {"ωB97M-V": 111.4, "PW6B95-D3(BJ)": 108.9, "PBE0-D3(BJ)": 124.0, "r²SCAN-D4": 126.6, "range": "17.7 kJ/mol, 15% of their mean size", "signs": "agree"}}], "lowest_complexes_found": [{"what": "the products' complex", "enthalpy_over_the_free_reactants_at_298_K_kJ_mol": {"ωB97M-V": -85.3, "PW6B95-D3(BJ)": -76.3, "PBE0-D3(BJ)": -93.6, "r²SCAN-D4": -95.5, "range": "19.2 kJ/mol, 22% of their mean size", "signs": "agree"}, "entropy_at_298_K_J_mol_K": -208.9, "parting": ["Si–N 4.86 Å, order 0.00", "Si–Si 4.08 Å, order 0.00"], "forming": ["Si–Si 2.33 Å, order 0.89", "Si–N 1.74 Å, order 0.99"], "other_bonds_between_the_two": ["N–H 1.74 Å, order 0.13"], "charge_on_the_first_reactants_atoms_e": 0.12}, {"what": "the reactants' complex", "enthalpy_over_the_free_reactants_at_298_K_kJ_mol": {"ωB97M-V": -49.1, "PW6B95-D3(BJ)": -42.3, "PBE0-D3(BJ)": -51.5, "r²SCAN-D4": -54.1, "range": "11.8 kJ/mol, 24% of their mean size", "signs": "agree"}, "entropy_at_298_K_J_mol_K": -211.9, "parting": ["Si–N 1.75 Å, order 0.96", "Si–Si 2.33 Å, order 0.89"], "forming": ["Si–Si 4.38 Å, order 0.00", "Si–N 3.96 Å, order 0.00"], "charge_on_the_first_reactants_atoms_e": 0.22}]}], "doubts": ["Some of these results are doubtful; see the notes after them."], "notes_on_the_results": {"doubts": ["On the potential the singlet saddle's descent towards the products stops in a strained form, about 115 kJ/mol over them. The way between the two wasn't sought, so the barrier may be higher."]}, "run_times": ["search over shapes, conformers and spins, with the learned potential OrbMol-v2, 2 runs (25 to 27 atoms): 63 to 131 s each on 16 vCPUs (AMD EPYC, Intel Xeon).", "ωB97X-D3(BJ) relaxations and vibrations, and single points in four functionals, in PySCF, 3 runs (14 to 27 atoms): 511 to 2,065 s each on 8 vCPUs (AMD EPYC, Intel Xeon).", "search over shapes, conformers and spins, with the learned potential OrbMol-v2, 2 runs (14 to 16 atoms): 55 to 56 s each on 4 vCPUs (AMD EPYC).", "ωB97X-D3(BJ) relaxations and vibrations, and single points in four functionals, in PySCF (25 atoms): 1,830 s on 16 vCPUs (AMD EPYC).", "search for a reaction's path, with the learned potential OrbMol-v2, 2 runs (41 atoms): 4,265 to 4,904 s each on 16 vCPUs (AMD EPYC).", "a saddle search in PySCF, with no result as it passed its time limit: 60,004 s on 32 vCPUs (Intel Xeon).", "ωB97X-D3(BJ) saddle search and vibrations, and single points in four functionals, in PySCF (41 atoms): 31,808 s on 60 vCPUs (Intel Xeon).", "ωB97X-D3(BJ) relaxation of a complex, its vibrations, and single points in four functionals, in PySCF, 2 runs (41 atoms): 9,951 to 10,097 s each on 32 vCPUs (AMD EPYC, Intel Xeon)."]}